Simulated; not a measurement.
{"formula": "La6MgTe8", "space_group": "Fm-3m", "property": "plasma frequency and Fermi velocity", "method": {"name": "r²SCAN+rVV10", "program": "The DFT code and BoltzTraP2 26.3.1", "known_error": "In our tests on 28 metals, its plasma frequencies missed the measured ones by 13% in the median and were mostly too high, most of all in the magnets Fe and FeSn, at 1.7 and 2.6 times the measured."}, "notes": ["BoltzTraP2 interpolated the bands from 1903 irreducible k-points. The sums over the Fermi surface are at 300 K, without spin–orbit coupling. The plasma frequency is Drude's, unscreened. All electrons are taken to have one mean free path λ, which isn't calculated. Correlations that make electrons heavier are left out."], "structure": {"cell": {"a": 12.846}, "sites": [["Mg", "4a", 0, 0, 0], ["La", "24d", 0, 0.25, 0.25], ["Te", "8c", 0.25, 0.25, 0.25], ["Te", "24e", 0.2392, 0, 0]], "relaxed_in": "r²SCAN+rVV10", "starting_structure": "a guess, made by putting other elements into a known structure and scaling its cell"}, "values": {"plasma_frequency_eV": 3.43, "rms_fermi_velocity_1e5_m_per_s": 6.62, "resistivity_times_mean_free_path_1e-16_ohm_m2": 28.2}, "ground_state": {"method": "r²SCAN+rVV10", "program": "dft", "energy_above_hull_meV_per_atom": 30, "magnetic_order": "none"}, "notes_on_the_results": {"notes": ["On their own k-mesh, these sums have 0.36 states per eV and atom at the Fermi level."]}, "run_times": {"this_property": ["r²SCAN+rVV10 single point with band energies, 14 runs (15 atoms, 5×5×5 k-mesh): from 5 s (bands at 10 k-points) to 94 s (bands at 952 k-points) on 16 vCPUs, summing to 10 min.", "BoltzTraP2, band interpolation and Boltzmann transport, 7 runs (15 atoms, 6 bands): from 3 s (10 irreducible k-points) to 59 s (1,903 irreducible k-points) on 4 vCPUs (AMD EPYC), summing to 88 s.", "Together these used 2.8 vCPU-hours."]}}